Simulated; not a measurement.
{"series": "Ordered monolayers: R = 12,12,12-trifluorododecyl; bare rutile TiO₂(110); 3.92 molecules per nm²", "what_changes": "the head", "about": "These values are gathered from the members' own records, and the series may have further members that aren't given here. A pair of members is compared in the methods that have both. The methods disagree on it if two put it in opposite orders, each by more than any stated margin, and it's otherwise too close to tell if one is within that margin. Signs are counted likewise. A percentage is null where the mean size is within the margin. Agreement between methods doesn't show that they're right.", "quantities": [{"quantity": "the energy of the equation, per molecule, in eV", "methods_and_checks": ["Plane-wave PAW DFT in VASP 6.6.1, at 0 K with no vibrations. rev-vdW-DF2 relaxed the structures, and r²SCAN+rVV10, optB88-vdW and BEEF-vdW are single points on those. These calculations missed our marks against measured monolayers, as their changes of work function are off by 69 to 87%, mostly too negative, and their energies are unchecked. A second, harder search of 55 random layers found a packing over 0.1 eV lower for 3 of them, by up to 0.3 eV (16%). It moved their changes of work function, which depend strongly on the packing, by about 0.14 eV (12%) on average, and by up to 1.6 eV."], "members": [{"member": "R–COOH → RCOO* + H*", "note": "Not every molecule has a bond to the face, going by distances. Protons moved as it relaxed. In each cell the molecules have given 2 to the face, where by the equation they give 3. The values are of the relaxed structure.", "rev-vdW-DF2": -2.38, "r²SCAN+rVV10": -2.55, "optB88-vdW": -2.91, "BEEF-vdW": -1.99}, {"member": "R–PO(OH)₂ → RPO₃H* + H*", "note": "Not every molecule has a bond to the face, going by distances. Protons moved as it relaxed. In each cell the molecules have given 2 to the face, where by the equation they give 3. The values are of the relaxed structure.", "rev-vdW-DF2": -3.07, "r²SCAN+rVV10": -3.3, "optB88-vdW": -3.64, "BEEF-vdW": -2.4}, {"member": "R–SH → RS* + H*", "note": "This layer is overcrowded: in rev-vdW-DF2 that of 3.49 per nm², at -1.85 eV a molecule, is lower even per area. Not every molecule has a bond to the face, going by distances. Protons moved as it relaxed. In each cell the molecules have given 2 to the face, where by the equation they give 3. The values are of the relaxed structure.", "rev-vdW-DF2": -1.63, "r²SCAN+rVV10": -1.73, "optB88-vdW": -2.11, "BEEF-vdW": -1.16}], "agreement": {"margin": 0.1, "all methods": {"on_each_member's_sign": {"agree": 3, "disagree": 0}, "on_each_pair's_order": {"agree": 3, "disagree": 0}}, "r²SCAN+rVV10 against rev-vdW-DF2": {"on_each_member's_sign": {"agree": 3, "disagree": 0}, "on_each_pair's_order": {"agree": 3, "disagree": 0}, "mean_difference": -0.167, "mean_absolute_difference_as_percent_of_the_mean_size": 7.1, "mean_absolute_difference_in_changes_between_members_as_percent_of_their_mean_size": 9.0}, "optB88-vdW against rev-vdW-DF2": {"on_each_member's_sign": {"agree": 3, "disagree": 0}, "on_each_pair's_order": {"agree": 3, "disagree": 0}, "mean_difference": -0.527, "mean_absolute_difference_as_percent_of_the_mean_size": 22.3, "mean_absolute_difference_in_changes_between_members_as_percent_of_their_mean_size": 6.3}, "BEEF-vdW against rev-vdW-DF2": {"on_each_member's_sign": {"agree": 3, "disagree": 0}, "on_each_pair's_order": {"agree": 3, "disagree": 0}, "mean_difference": 0.51, "mean_absolute_difference_as_percent_of_the_mean_size": 21.6, "mean_absolute_difference_in_changes_between_members_as_percent_of_their_mean_size": 19.4}}}, {"quantity": "the change of work function, in eV", "methods_and_checks": ["Plane-wave PAW DFT in VASP 6.6.1, at 0 K with no vibrations. rev-vdW-DF2 relaxed the structures, and r²SCAN+rVV10, optB88-vdW and BEEF-vdW are single points on those. These calculations missed our marks against measured monolayers, as their changes of work function are off by 69 to 87%, mostly too negative, and their energies are unchecked. A second, harder search of 55 random layers found a packing over 0.1 eV lower for 3 of them, by up to 0.3 eV (16%). It moved their changes of work function, which depend strongly on the packing, by about 0.14 eV (12%) on average, and by up to 1.6 eV."], "members": [{"member": "R–COOH → RCOO* + H*", "note": "Not every molecule has a bond to the face, going by distances. Protons moved as it relaxed. In each cell the molecules have given 2 to the face, where by the equation they give 3. The values are of the relaxed structure.", "rev-vdW-DF2": -0.64, "r²SCAN+rVV10": -0.66, "optB88-vdW": -0.63, "BEEF-vdW": -0.54}, {"member": "R–PO(OH)₂ → RPO₃H* + H*", "note": "Not every molecule has a bond to the face, going by distances. Protons moved as it relaxed. In each cell the molecules have given 2 to the face, where by the equation they give 3. The values are of the relaxed structure.", "rev-vdW-DF2": -0.25, "r²SCAN+rVV10": -0.23, "optB88-vdW": -0.24, "BEEF-vdW": -0.16}, {"member": "R–SH → RS* + H*", "note": "This layer is overcrowded: in rev-vdW-DF2 that of 3.49 per nm², at -1.85 eV a molecule, is lower even per area. Not every molecule has a bond to the face, going by distances. Protons moved as it relaxed. In each cell the molecules have given 2 to the face, where by the equation they give 3. The values are of the relaxed structure.", "rev-vdW-DF2": 1.26, "r²SCAN+rVV10": 1.37, "optB88-vdW": 1.27, "BEEF-vdW": 1.36}], "agreement": {"margin": 0.3, "all methods": {"on_each_member's_sign": {"agree": 2, "disagree": 0, "too_close_to_tell": 1}, "on_each_pair's_order": {"agree": 3, "disagree": 0}}, "r²SCAN+rVV10 against rev-vdW-DF2": {"on_each_member's_sign": {"agree": 2, "disagree": 0, "too_close_to_tell": 1}, "on_each_pair's_order": {"agree": 3, "disagree": 0}, "mean_difference": 0.0367, "mean_absolute_difference_as_percent_of_the_mean_size": 7.0, "mean_absolute_difference_in_changes_between_members_as_percent_of_their_mean_size": 6.8}, "optB88-vdW against rev-vdW-DF2": {"on_each_member's_sign": {"agree": 2, "disagree": 0, "too_close_to_tell": 1}, "on_each_pair's_order": {"agree": 3, "disagree": 0}, "mean_difference": 0.01, "mean_absolute_difference_as_percent_of_the_mean_size": 1.4, "mean_absolute_difference_in_changes_between_members_as_percent_of_their_mean_size": 0.0}, "BEEF-vdW against rev-vdW-DF2": {"on_each_member's_sign": {"agree": 2, "disagree": 0, "too_close_to_tell": 1}, "on_each_pair's_order": {"agree": 3, "disagree": 0}, "mean_difference": 0.0967, "mean_absolute_difference_as_percent_of_the_mean_size": 13.5, "mean_absolute_difference_in_changes_between_members_as_percent_of_their_mean_size": 0.5}}}]}